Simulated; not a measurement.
{"series": "Adsorption of the monoaminosilanes on Ru(0001), with a full layer of H in fcc hollows", "what_changes": "the amino group", "about": "These values are gathered from the members' own records, and the series may have further members that aren't given here. A pair of members is compared in the methods that have both. The methods disagree on it if two put it in opposite orders, each by more than any stated margin, and it's otherwise too close to tell if one is within that margin. Signs are counted likewise. A percentage is null where the mean size is within the margin. Agreement between methods doesn't show that they're right.", "quantities": [{"quantity": "adsorption energy, in eV", "methods_and_checks": ["Plane-wave PAW DFT, with one adsorbate in a periodic slab's cell. A learned potential proposed the poses, r²SCAN+rVV10 relaxed the best, and the other functionals took its lowest structure, which they relaxed again on metals and left as it was elsewhere, so another form may be lower in them. Each value is for the lowest structure found in which the adsorbate stays whole, counted from the clean slab and the free adsorbate, and is negative for binding. A member that reacted in every start, or in effect in its lowest structure, is missing. Reactions weren't searched for and no barrier was calculated, so a member with no remark on a lower product may be only metastable too. Members can also differ in their cell, as each one's coverage shows, and unlike surfaces in their slab's thickness and in how fully they're ended."], "members": [{"member": "SiH3(NMe2)", "note": "1.0 per nm²; Si bonded to the surface's Ru at 2.37 Å; its class is unchecked against measurements", "r²SCAN+rVV10": -0.68, "rev-vdW-DF2": -0.42, "vdW-DF2": 0.68}, {"member": "SiH3(NEt2)", "note": "1.0 per nm²; Si bonded to the surface's Ru at 2.38 Å; its class is unchecked against measurements", "r²SCAN+rVV10": -0.76, "rev-vdW-DF2": -0.49, "vdW-DF2": 0.63}, {"member": "SiH3(NiPr2)", "note": "1.0 per nm²; no bond to the surface; its class is unchecked against measurements", "r²SCAN+rVV10": -0.65, "rev-vdW-DF2": -0.56, "vdW-DF2": -0.51}, {"member": "SiH3(NSi2H6)", "note": "1.0 per nm²; no bond to the surface; its class is unchecked against measurements", "r²SCAN+rVV10": -0.58, "rev-vdW-DF2": -0.52, "vdW-DF2": -0.47}], "agreement": {"margin": 0.05, "all methods": {"on_each_member's_sign": {"agree": 2, "disagree": 2}, "on_each_pair's_order": {"agree": 0, "disagree": 3, "too_close_to_tell": 3}}, "rev-vdW-DF2 against r²SCAN+rVV10": {"on_each_member's_sign": {"agree": 4, "disagree": 0}, "on_each_pair's_order": {"agree": 1, "disagree": 2, "too_close_to_tell": 3}, "mean_difference": 0.17, "mean_absolute_difference_as_percent_of_the_mean_size": 25.5, "mean_absolute_difference_in_changes_between_members_as_percent_of_their_mean_size": 140.4}, "vdW-DF2 against r²SCAN+rVV10": {"on_each_member's_sign": {"agree": 2, "disagree": 2}, "on_each_pair's_order": {"agree": 0, "disagree": 3, "too_close_to_tell": 3}, "mean_difference": 0.75, "mean_absolute_difference_as_percent_of_the_mean_size": 112.4, "mean_absolute_difference_in_changes_between_members_as_percent_of_their_mean_size": 887.7}}}]}